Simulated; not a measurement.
{"property": "local vibrational modes of a defect", "host": "4H-SiC", "formula": "SiC", "defect": "F on a site of C paired with Sc on a site of Si", "symbol": "F_C–Sc_Si", "charge": "0", "space_group_of_the_host": "P6_3mc", "series": ["Local modes of F on a site of C paired with another defect, in 4H-SiC", "Local modes of F_C–Sc_Si in 4H-SiC, by charge", "Local modes of F_C–Sc_Si(0) across hosts"], "method": "Every value is calculated by DFT, and not measured, in the plane-wave PAW program VASP 6.6.1, and is in the meta-GGA r²SCAN unless it's under another method's name. The cell has 96 sites, on the lattice of r²SCAN in our DFT code, with one mean-value k-point, a cutoff of 500 eV and the PAW files C_GW_new, F_GW_new, Sc_sv_GW and Si. Each run began with a rough one in PBEsol. The form and spin that it starts from were the lowest at this charge in HSE06, in a search of many sites, shapes and spins in our DFT code, on an earlier build, in which this charge is stable for some Fermi levels. That leaves out states whose carrier spreads into the host's bands. Such a search misses a lower form in about 4% of cases. r²SCAN relaxed that start, and moved the light atom (F#1) by ±0.02 Å along three axes. The other force constants began as the perfect supercell's in r²SCAN, with guessed springs for new bonds. Those that a local mode needs were then calculated, by further moves along it, until at least 95% of it lay along calculated moves. That analysis is by our own code. To compare methods, the screened hybrid HSE06 and the GGAs PBEsol and RPBE were each set to relax the defect in that cell, and to move one light atom there along its stiffest axis. All keep that one lattice. Each method's own would change its values. There is no dispersion term, spin–orbit coupling, temperature or zero-point expansion of the lattice.", "lab_check": "For modes of heavier atoms, r²SCAN passed a check against 45 measured lines in semiconductors, with none in an oxide. It found no mode for one. Its harmonic values of the rest were 2.0% off on average and 9% at worst, and its changes between defects in one host were 8% off, with the right sign in 269 of the 270 that were over 3%. HSE06 was about 2% off, and PBEsol and RPBE 3 to 4% too low. Over both H and heavier atoms, 45 isotope shifts were 4.6% off. Most of the measured lines were read in abstracts, reviews and tables, and no mode in a gap of the host's bands was among them.", "known_error": "In 95 defects in oxides, nitrides and other crystals with wide gaps, a cell of about twice this size changed local modes by 0.5% on average and 2.6% at most, but for one that relaxed otherwise. A 2×2×2 k-mesh changed those of about 120 defects by 0.2% on average and 3% at most. Harder PAW files at 950 eV changed 115 defects' modes by 0.5% on average and 7% at most. Moving every atom changed three defects' by at most 0.2%. A mode near a band's edge can count as local in one cell and not in another, and one can be missed if it's weakly localised, above all in a gap, or if it lies mostly on a displaced neighbour. Under 1,000 cm⁻¹ HSE06's values, which come from its forces, are now and then rough. ", "definitions": "A local mode here lies outside the perfect crystal's phonon bands (over 1% above their top, or in a gap and 2.5% clear of them), and has at least 30% of its kinetic energy on the light atoms and their neighbours. The defect's other atoms may have modes of their own, which are given apart, and only where they were calculated and lie over 2% above the bands. The point group is that of the atoms within about 3 Å of the defect, to 0.05 Å. Modes that it makes degenerate are given as one, at their mean, since the cell's shape and its k-points can split them, and can lower the point group too. Wavenumbers are harmonic unless they're called anharmonic, and are for each element's commonest isotope. Whether a mode shows in infrared absorption or Raman scattering isn't calculated. A light atom's force constants and own wavenumbers are with every other atom held, along its three principal axes, and aren't lines of a spectrum. Its quartiles are those of the wavenumbers among which its kinetic energy along that axis is shared once all atoms move. Inside the host's bands these are rough, since they rest mostly on the perfect crystal's force constants, and are no sharp lines. A small v is a vacancy.", "structure_in_r²SCAN": {"shape": "One F lies 0.81 Å from a 4-fold site of C, with 1 Si at 1.63 Å and 1 Sc at 2.00 Å. One Sc lies on a 4-fold site of Si, with 1 F at 2.00 Å and 3 C at 2.10 to 2.12 Å. Those two atoms are 2.00 Å apart.", "point_group": "C1, but within 0.15 Å of Cs", "atoms_Å": {"F#1": "0.000 0.000 0.000", "Si#2": "0.096 -0.088 -1.624", "Sc#3": "-1.266 0.678 1.399"}, "largest_force_left_eV/Å": 0.01}, "electrons_in_r²SCAN": {"net_spin_μB": 0, "least_gap_within_one_spin_at_the_k_point_eV": 2.12, "energies_of_other_net_spins_above_it_unrelaxed_eV": {"2 μB": 1.52}}, "top_of_the_host's_phonon_bands_in_r²SCAN": "956 cm⁻¹, from the force constants of a perfect cell of 160 sites. Those lack the long-range field of the longest longitudinal optical waves, which may lie higher, or in a gap. Without that field a gap among the optical bands can also close, and a mode in it then isn't listed.", "local_modes": "In r²SCAN none was found about F#1, whose motion is shared among the host's own modes, or only weakly localised.", "light_atoms_in_r²SCAN": [{"atom": "F#1", "neighbours_Å": {"Si#2": 1.63, "Sc#3": 2.004}, "angle_between_them_°": 139, "principal_axes": [{"axis": "-0.15 0.08 0.99", "force_constant_eV/Å²": 34.7, "own_wavenumber_cm⁻¹": 705, "quartiles_cm⁻¹": [480, 800, 810]}, {"axis": "0.86 -0.48 0.17", "force_constant_eV/Å²": 5.6, "own_wavenumber_cm⁻¹": 283, "quartiles_cm⁻¹": [140, 230, 360]}, {"axis": "0.49 0.87 0.00", "force_constant_eV/Å²": 2.48, "own_wavenumber_cm⁻¹": 188, "quartiles_cm⁻¹": [120, 120, 120]}]}], "own_wavenumber_of_F#1_along_its_stiffest_axis": {"by_method_cm⁻¹": {"r²SCAN": 705, "HSE06": 700, "PBEsol": 653, "RPBE": 653}, "methods'_range_as_%_of_their_mean": 7.7}, "bonds_by_method_Å": {"F#1–Si#2": {"r²SCAN": 1.63, "HSE06": 1.63, "PBEsol": 1.656, "RPBE": 1.659}}, "host_crystal": {"primitive_cell_Å": ["3.0779 0.0000 0.0000", "-1.5390 2.6655 0.0000", "0.0000 0.0000 10.0772"], "supercell_matrices": {"96 sites": [[4, 2, 0], [-2, 2, 0], [1, 2, 1]]}}, "run_times": ["r²SCAN relaxation, force constants and local modes, in VASP, in the small cell (96 atoms): 729 s on 16 vCPUs (AMD EPYC).", "HSE06 relaxation and displacements, in VASP, in the small cell (96 atoms): 729 s on 32 vCPUs (AMD EPYC).", "PBEsol relaxation and displacements, in VASP, in the small cell (96 atoms): 244 s on 16 vCPUs (AMD EPYC).", "RPBE relaxation and displacements, in VASP, in the small cell (96 atoms): 388 s on 16 vCPUs (AMD EPYC).", "r²SCAN single point at another spin, in VASP, in the small cell (96 atoms): 190 s on 16 vCPUs (AMD EPYC)."]}